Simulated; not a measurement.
{"material": "P4₂/mnm NiF₂(110) on R-3 ZnPdF₆(12-32)", "family": "junctions of semiconductors and insulators", "design": {"substrate": "ZnPdF6", "film": "NiF2", "fit": 1}, "method": "One abrupt interface between two stoichiometric slabs in vacuum, at 0 K, with the film strained to the substrate. Indices are on the axes of each space group's standard setting. Each crystal was relaxed beforehand in r²SCAN+rVV10 in VASP. The learned potential PET-MAD ranked its faces and endings, and with D3 chose the arrangement, and but for magnetic metals and some other magnets set the film's thinning and inner displacements and each slab's far face, which DFT holds as they are. r²SCAN+rVV10 in our DFT code (PAW, 480 eV, dipole correction) relaxed up to 6 Å on each side of the interface, and the same atoms of each slab alone, for up to three pairs of endings. The values are those of the pair with the highest work of separation less the cost of its two cuts, which is the potential's less what the bare slabs gain in DFT. Band edges are those of the unstrained bulk crystals in HSE06, plus any spin–orbit shift from r²SCAN in VASP, lined up by the atoms' potentials in each slab's middle, and followed to the interface along any field there.", "check_against_measurements": {"summary": "The valence offsets were compared with published measurements on 103 pairs, whatever face was measured, and the conduction offsets on 40, many of them derived from measured gaps. They were 0.91 and 0.93 eV off (root mean square). Half of the valence offsets were within 0.38 eV, but 19 missed by over 1 eV, and the worst by 3.9 eV. Sorted afterwards, those with a face that is said to be made neutral by a partly filled plane, or with a warning of a field, did no better than predicting no change, and those with a gap of over 6 eV were about 1.2 eV off. The work and the dipole are unchecked. About a fifth of the library was added after this comparison: most of its magnets, ordered alloys and semimetals, every crystal of over 24 atoms, and those with Pr, Nd or a noble gas.", "properties": {"valence offset": {"bar": "missed, with a mean error in a change of 0.92 eV, against a bar of 0.35 and 1.76 for predicting no change", "least_change_taken_as_resolved": "0.95 eV"}, "conduction offset": {"bar": "missed, with a mean error in a change of 0.70 eV, against a bar of 0.35 and 1.42 for predicting no change", "least_change_taken_as_resolved": "0.95 eV"}}}, "known_limit": "Our DFT code often warns that a k-mesh, which is shifted off Γ, lacks the crystal's symmetry. For 107 bulk crystals with that warning, the HSE06 gaps were within 0.1 eV of VASP's. Its effect on the slabs is untested.", "warnings": ["HSE06 can miss a magnet's gap by over 1 eV. It makes those of iron(III)'s and chromium(III)'s oxides too wide, and those of manganese(II)'s compounds too narrow.", "Nothing tests how far the two crystals would react in time, or whether this interface could be grown. Other faces, endings or oxygen contents can give very different values."], "caution": "Some of these results are doubtful; see the notes after them.", "substrate": {"formula": "ZnPdF6", "space_group": "R-3", "lattice_lengths_A": [4.864, 4.864, 13.649], "face": "(12-32)", "cells_in_the_ending": 1, "outer_planes_before_relaxing": "F₂, F at 0.5 Å, ZnPdF at 1.4 Å, F at 1.6 Å (the cut goes through a plane of F₂, and leaves it partly filled, with F)", "on_the_relaxed_bare_face": "each element's outermost atom lies at a depth of 0.0 Å for F, 1.3 Å for Pd and 1.6 Å for Zn", "hse06_gap_eV": 3.9, "r2scan_rvv10_gap_without_spin_orbit_coupling_eV": 2.19, "spin_orbit_coupling_included": true, "bare_ionisation_energy_eV": 11.09, "bare_electron_affinity_eV": 7.19}, "film": {"formula": "NiF2", "space_group": "P4_2/mnm", "lattice_lengths_A": [4.618, 4.618, 3.058], "face": "(110)", "cells_in_the_ending": 1, "outer_planes_before_relaxing": "F, Ni₂F₂ at 1.3 Å, F at 2.6 Å", "on_the_relaxed_bare_face": "each element's outermost atom lies at a depth of 0.0 Å for F and 1.2 Å for Ni", "space_group_note": "The group is that without the spins. The cell was relaxed in a magnetic order of lower symmetry.", "note": "The lattice lengths are the unstrained crystal's, and the bare levels the strained film's.", "hse06_gap_eV": 5.99, "r2scan_rvv10_gap_without_spin_orbit_coupling_eV": 3.04, "spin_orbit_coupling_included": false, "bare_ionisation_energy_eV": 9.38, "bare_electron_affinity_eV": 3.39}, "fit": "3 cells of NiF₂(110) on 1 of ZnPdF₆(12-32), with [1-1-1] along [2-201], in 60.1 Å² and 204 atoms; the film is strained by +4.7% and −4.2% in the plane and −0.7% along its normal", "values": {"valence_offset_eV": 1.42, "conduction_offset_eV": 3.5, "work_of_separation_J_per_m2": 0.91, "shortest_distance_across_A": 1.94, "interface_dipole_eV": -0.3, "alignment": "staggered (type II), with the lower conduction edge in ZnPdF₆ and the higher valence edge in NiF₂"}, "standard_errors": {}, "definitions": {"valence_offset_eV": "The film's valence edge less the substrate's.", "conduction_offset_eV": "The film's conduction edge less the substrate's.", "work_of_separation_J_per_m2": "The energy to part the interface into two relaxed slabs, with the film still strained.", "shortest_distance_across_A": "The shortest distance between an atom of the substrate and one of the film.", "interface_dipole_eV": "How far joining raises the film's levels against the substrate's, from where a common vacuum level puts them."}, "search": ["the learned potential PET-MAD, with D3's dispersion, relaxed 32 placings, and has a work of separation of 0.98 J/m² for this one", "ZnPdF₆ ends, before relaxing and in one cell of its face, in F₂, F at 0.5 Å, ZnPdF at 1.4 Å, F at 1.6 Å (the cut goes through a plane of F₂, and leaves it partly filled, with F)", "NiF₂ ends, before relaxing and in one cell of its face, in F, Ni₂F₂ at 1.3 Å, F at 2.6 Å", "the potential has no spin, and was given Mg in place of Ni"], "other_endings": [], "bonding": "shortest distance across 1.94 Å (F–Zn, the film's atom first); contacts within 1.17 times their covalent radii and 0.7 Å of both atoms' shortest: F–Zn 1.7 per nm² at 1.94 Å, Ni–F 3.3 per nm² at 1.95–1.98 Å", "magnetism": ["bulk NiF₂ is antiferromagnetic, with 1.7 µB on Ni, which came lowest from 7 collinear starts in VASP's r²SCAN before it was relaxed, by 14 meV for each magnetic atom; longer and non-collinear orders weren't tried, and the real crystal's may differ", "in our DFT code's spheres, which differ from VASP's, its magnetic atoms nearest the interface have 1.7 µB on Ni, against 1.7 µB on Ni at the bare face; inside the slab they have 1.7 µB on Ni", "NiF₂'s cells are counted as magnetic ones, and its slab's moments needn't cancel", "with spins started as in the bulk, the joined cell has −0.1 µB, and its parts 0.0"], "moments_of_the_structures_atoms_bohr_magnetons": [0.0, 0.0, 0.0, -0.0, 0.0, 0.0, -0.0, 0.0, -0.0, 0.0, -0.0, -0.0, -0.0, -0.0, -0.0, -0.0, -0.0, -0.0, 0.0, -0.0, -0.0, -0.0, -0.0, -0.0, -0.0, -0.0, -0.0, -0.0, -0.0, -0.0, 0.0, 0.0, 0.0, -0.0, -0.0, -0.0, 0.0, 0.0, -0.0, 0.0, 0.0, 0.0, -0.0, 0.0, 0.0, 0.0, 0.0, 0.0, 0.0, -0.0, 0.0, -0.0, 0.0, 0.0, -0.0, 0.0, 0.0, 0.0, 0.0, -0.0, 0.0, -0.0, 0.0, 0.0, 0.0, 0.0, 0.0, 0.0, 0.0, 0.0, 0.0, 0.0, 0.0, -0.0, 0.0, -0.0, 0.0, 0.0, 0.0, 0.0, 0.0, 0.0, -0.0, 0.0, 0.0, 0.0, 0.01, -0.0, -0.0, -0.0, 0.0, -0.0, 0.02, 0.0, 0.03, 0.03, -0.09, 1.66, -1.69, 0.04, 0.04, -0.01, -0.01, 1.7, -1.68, 0.03, 0.03, -0.04, -0.04, 1.7, -1.69, 0.03, 0.03, -0.03, -0.03, 1.7, -1.69, 0.03, 0.03, -0.04, -0.03, 1.69, -1.69, 0.03, 0.03, -0.01, -0.03, 1.68, -1.7, 0.04, 0.03, -0.1, -0.09, 1.66, -1.69, 0.04, 0.04, -0.01, -0.01, 1.7, -1.68, 0.03, 0.03, -0.04, -0.04, 1.7, -1.69, 0.03, 0.03, -0.03, -0.03, 1.7, -1.69, 0.03, 0.03, -0.04, -0.03, 1.7, -1.69, 0.03, 0.03, -0.03, -0.02, 1.7, -1.7, 0.03, 0.04, -0.06, -0.09, 1.66, -1.69, 0.04, 0.04, -0.01, -0.01, 1.7, -1.68, 0.03, 0.03, -0.04, -0.04, 1.7, -1.69, 0.03, 0.03, -0.03, -0.03, 1.7, -1.69, 0.03, 0.03, -0.04, -0.03, 1.7, -1.69, 0.03, 0.03, -0.03, -0.03, 1.68, -1.72, 0.03, 0.03, -0.1], "structure": {"cell_A": [[7.228, 0.0, 0.0], [2.592, 8.318, 0.0], [0.0, 0.0, 53.76]], "symbols": "F F F Zn Pd F F F F F F Zn Pd F F F F F F Zn Pd F F F F F F Zn Pd F F F F F F Zn Pd F F F F F F Zn Pd F F F F F F Zn Pd F F F F F F Zn Pd F F F F F F Zn Pd F F F F F F Zn Pd F F F F F F Zn Pd F F F F F F Zn Pd F F F F Ni Ni F F F F Ni Ni F F F F Ni Ni F F F F Ni Ni F F F F Ni Ni F F F F Ni Ni F F F F Ni Ni F F F F Ni Ni F F F F Ni Ni F F F F Ni Ni F F F F Ni Ni F F F F Ni Ni F F F F Ni Ni F F F F Ni Ni F F F F Ni Ni F F F F Ni Ni F F F F Ni Ni F F F F Ni Ni F F F", "substrate_atoms": 96, "positions_from_the_learned_potential_A": [[2.36, 7.28, 7.37], [2.71, 4.64, 7.44], [7.51, 5.69, 8.07], [5.9, 6.2, 9.02], [2.14, 5.93, 8.63], [3.2, 2.37, 9.02], [6.15, 8.08, 8.8], [4.0, 6.15, 9.21], [1.12, 0.74, 9.49], [8.7, 7.31, 9.89], [1.88, 4.56, 10.02], [6.59, 0.81, 10.37], [2.91, 0.96, 10.19], [6.6, 5.48, 10.65], [6.84, 2.77, 10.52], [4.71, 1.13, 10.86], [4.45, 3.93, 11.06], [2.25, 2.13, 11.53], [5.26, 7.72, 11.4], [2.58, 4.09, 11.8], [6.2, 4.04, 11.85], [7.28, 0.41, 12.15], [2.96, 6.03, 12.12], [7.97, 4.21, 12.59], [7.72, 7.12, 12.62], [5.54, 5.34, 13.09], [5.84, 2.61, 13.06], [5.85, 7.32, 13.32], [9.48, 7.3, 13.38], [3.27, 3.63, 13.65], [3.62, 0.93, 13.68], [4.01, 7.51, 14.1], [1.17, 2.01, 14.18], [6.2, 0.28, 14.6], [1.91, 5.89, 14.63], [6.55, 2.23, 14.91], [2.93, 2.23, 14.91], [6.55, 6.88, 15.2], [6.9, 4.18, 15.23], [4.7, 2.44, 15.65], [4.44, 5.26, 15.73], [2.24, 3.52, 16.15], [2.59, 0.82, 16.18], [2.59, 5.47, 16.46], [6.21, 5.47, 16.46], [7.23, 1.81, 16.75], [2.94, 7.42, 16.78], [7.97, 5.69, 17.2], [5.13, 0.19, 17.28], [5.52, 6.77, 17.7], [5.86, 4.07, 17.73], [3.27, 0.4, 18.01], [6.89, 0.4, 18.01], [3.27, 5.06, 18.3], [3.62, 2.35, 18.33], [1.42, 0.62, 18.75], [1.17, 3.44, 18.83], [6.2, 1.7, 19.25], [9.14, 7.31, 19.28], [6.55, 3.65, 19.56], [2.93, 3.65, 19.56], [6.55, 8.3, 19.85], [6.9, 5.6, 19.88], [4.7, 3.86, 20.3], [4.44, 6.68, 20.38], [2.24, 4.95, 20.8], [2.59, 2.24, 20.83], [2.61, 6.88, 21.15], [6.21, 6.89, 21.1], [7.21, 3.24, 21.44], [0.35, 0.52, 21.44], [7.97, 7.06, 21.86], [5.15, 1.61, 21.97], [5.52, 8.18, 22.36], [5.82, 5.46, 22.32], [3.27, 1.81, 22.63], [6.92, 1.82, 22.7], [3.24, 6.41, 23.03], [3.63, 3.73, 23.07], [1.45, 1.98, 23.46], [8.39, 4.77, 23.7], [6.29, 3.1, 24.02], [6.64, 0.4, 23.97], [6.49, 5.07, 24.09], [2.96, 4.98, 24.36], [3.86, 1.39, 24.48], [7.02, 6.96, 24.49], [4.78, 5.16, 25.02], [4.56, 7.89, 25.16], [2.27, 6.25, 25.64], [2.62, 3.67, 25.66], [2.71, 8.16, 25.7], [6.36, 8.28, 25.74], [5.53, 0.39, 26.32], [3.03, 1.23, 26.97], [6.5, 6.84, 27.02], [1.46, 4.19, 46.39], [4.28, 5.57, 45.0], [7.9, 5.57, 45.28], [2.45, 6.41, 45.2], [4.57, 7.49, 45.23], [1.43, 4.17, 43.87], [4.29, 5.57, 43.1], [1.44, 4.18, 41.91], [3.51, 6.95, 41.83], [5.25, 7.77, 41.87], [9.01, 6.13, 41.88], [4.29, 5.57, 40.61], [1.44, 4.18, 39.91], [4.29, 5.57, 38.64], [7.9, 5.57, 38.64], [2.42, 6.39, 38.64], [4.61, 7.52, 38.64], [1.44, 4.18, 37.36], [4.28, 5.57, 36.67], [1.45, 4.18, 35.39], [3.51, 6.95, 35.39], [5.26, 7.77, 35.4], [9.0, 6.13, 35.39], [4.29, 5.57, 34.12], [1.44, 4.18, 33.42], [4.29, 5.56, 32.14], [7.9, 5.57, 32.16], [2.42, 6.39, 32.2], [4.61, 7.53, 32.17], [1.48, 4.2, 30.92], [4.25, 5.52, 30.23], [1.47, 4.19, 28.99], [3.53, 6.9, 28.92], [5.24, 7.8, 29.15], [8.96, 6.14, 28.8], [4.24, 5.59, 27.74], [7.14, 6.96, 46.39], [0.15, 0.02, 45.0], [3.76, 0.02, 45.28], [5.54, 0.87, 45.2], [7.66, 1.95, 45.23], [7.12, 6.95, 43.87], [0.15, 0.02, 43.1], [7.13, 6.95, 41.91], [6.6, 1.41, 41.83], [1.11, 2.23, 41.87], [4.87, 0.59, 41.88], [0.15, 0.02, 40.61], [7.13, 6.95, 39.91], [0.15, 0.02, 38.64], [3.76, 0.02, 38.64], [5.51, 0.84, 38.64], [7.71, 1.97, 38.64], [7.13, 6.95, 37.36], [0.15, 0.02, 36.67], [7.13, 6.95, 35.39], [6.6, 1.41, 35.39], [1.12, 2.23, 35.4], [4.86, 0.58, 35.39], [0.15, 0.02, 34.12], [7.13, 6.95, 33.42], [0.14, 0.03, 32.12], [3.76, 0.02, 32.12], [5.51, 0.84, 32.19], [7.71, 1.98, 32.17], [7.15, 6.93, 30.91], [0.11, 0.01, 30.16], [7.06, 6.92, 28.94], [6.59, 1.44, 28.84], [1.13, 2.26, 28.92], [4.87, 0.53, 28.95], [0.38, 0.06, 27.62], [3.0, 1.42, 46.39], [5.83, 2.79, 45.0], [2.22, 2.79, 45.28], [4.0, 3.64, 45.2], [6.12, 4.72, 45.23], [2.98, 1.4, 43.87], [5.84, 2.8, 43.1], [2.99, 1.41, 41.91], [5.06, 4.18, 41.83], [6.8, 5.0, 41.87], [3.32, 3.36, 41.88], [5.83, 2.8, 40.61], [2.99, 1.41, 39.91], [5.83, 2.79, 38.64], [2.22, 2.79, 38.64], [3.96, 3.61, 38.64], [6.16, 4.74, 38.64], [2.99, 1.41, 37.36], [5.83, 2.79, 36.67], [2.99, 1.41, 35.39], [5.06, 4.18, 35.39], [6.8, 5.0, 35.4], [3.32, 3.36, 35.39], [5.83, 2.8, 34.12], [2.99, 1.41, 33.42], [5.82, 2.79, 32.12], [2.22, 2.8, 32.16], [3.96, 3.61, 32.23], [6.17, 4.74, 32.2], [3.01, 1.45, 30.91], [5.8, 2.78, 30.19], [3.0, 1.4, 28.94], [5.06, 4.16, 28.72], [6.84, 4.96, 28.95], [3.28, 3.35, 28.88], [5.92, 2.8, 27.66]], "relaxed_positions_A": [[2.36, 7.28, 7.37], [2.71, 4.64, 7.44], [7.51, 5.69, 8.07], [5.9, 6.2, 9.02], [2.14, 5.93, 8.63], [3.2, 2.37, 9.02], [6.15, 8.08, 8.8], [4.0, 6.15, 9.21], [1.12, 0.74, 9.49], [8.7, 7.31, 9.89], [1.88, 4.56, 10.02], [6.59, 0.81, 10.37], [2.91, 0.96, 10.19], [6.6, 5.48, 10.65], [6.84, 2.77, 10.52], [4.71, 1.13, 10.86], [4.45, 3.93, 11.06], [2.25, 2.13, 11.53], [5.26, 7.72, 11.4], [2.58, 4.09, 11.8], [6.2, 4.04, 11.85], [7.28, 0.41, 12.15], [2.96, 6.03, 12.12], [7.97, 4.21, 12.59], [7.72, 7.12, 12.62], [5.54, 5.34, 13.09], [5.84, 2.61, 13.06], [5.85, 7.32, 13.32], [9.48, 7.3, 13.38], [3.27, 3.63, 13.65], [3.62, 0.93, 13.68], [4.01, 7.51, 14.1], [1.17, 2.01, 14.18], [6.2, 0.28, 14.6], [1.91, 5.89, 14.63], [6.55, 2.23, 14.91], [2.93, 2.23, 14.91], [6.55, 6.88, 15.2], [6.9, 4.18, 15.23], [4.7, 2.44, 15.65], [4.44, 5.26, 15.73], [2.24, 3.52, 16.15], [2.59, 0.82, 16.18], [2.59, 5.47, 16.46], [6.21, 5.47, 16.46], [7.23, 1.81, 16.75], [2.94, 7.42, 16.78], [7.97, 5.69, 17.2], [5.13, 0.19, 17.28], [5.52, 6.77, 17.7], [5.86, 4.07, 17.73], [3.27, 0.4, 18.01], [6.89, 0.4, 18.01], [3.27, 5.06, 18.3], [3.62, 2.35, 18.33], [1.42, 0.62, 18.75], [1.17, 3.44, 18.83], [6.2, 1.7, 19.25], [9.14, 7.31, 19.28], [6.55, 3.65, 19.56], [2.93, 3.65, 19.56], [6.55, 8.3, 19.85], [6.9, 5.6, 19.88], [4.7, 3.86, 20.3], [4.44, 6.68, 20.38], [2.24, 4.95, 20.8], [2.59, 2.24, 20.83], [2.61, 6.88, 21.16], [6.2, 6.9, 21.1], [7.2, 3.25, 21.43], [0.32, 0.53, 21.45], [7.96, 7.08, 21.84], [5.14, 1.63, 21.97], [5.51, 8.19, 22.34], [5.81, 5.46, 22.3], [3.27, 1.82, 22.64], [6.91, 1.83, 22.7], [3.24, 6.43, 23.0], [3.61, 3.75, 23.02], [1.44, 2.02, 23.43], [8.37, 4.79, 23.65], [6.27, 3.13, 23.99], [6.63, 0.42, 23.97], [6.49, 5.1, 24.1], [2.94, 4.99, 24.32], [3.85, 1.39, 24.47], [7.0, 6.98, 24.48], [4.75, 5.19, 24.98], [4.53, 7.91, 25.17], [2.26, 6.25, 25.61], [2.62, 3.66, 25.59], [2.68, 8.16, 25.72], [6.34, 8.29, 25.76], [5.51, 0.41, 26.31], [3.0, 1.26, 26.99], [6.47, 6.85, 27.04], [1.46, 4.19, 46.38], [4.29, 5.57, 45.0], [7.9, 5.57, 45.28], [2.46, 6.42, 45.19], [4.58, 7.5, 45.22], [1.44, 4.18, 43.86], [4.29, 5.57, 43.1], [1.45, 4.18, 41.91], [3.52, 6.96, 41.82], [5.25, 7.77, 41.87], [9.01, 6.14, 41.87], [4.29, 5.57, 40.6], [1.45, 4.18, 39.91], [4.29, 5.57, 38.63], [7.91, 5.57, 38.63], [2.42, 6.39, 38.64], [4.62, 7.52, 38.63], [1.45, 4.19, 37.36], [4.29, 5.57, 36.66], [1.45, 4.18, 35.39], [3.52, 6.96, 35.39], [5.26, 7.78, 35.39], [9.01, 6.13, 35.39], [4.29, 5.57, 34.12], [1.45, 4.18, 33.42], [4.3, 5.57, 32.15], [7.92, 5.58, 32.16], [2.45, 6.39, 32.18], [4.61, 7.54, 32.11], [1.48, 4.2, 30.89], [4.22, 5.5, 30.21], [1.45, 4.18, 28.94], [3.51, 6.89, 28.91], [5.24, 7.77, 29.15], [8.93, 6.13, 28.71], [4.25, 5.57, 27.71], [7.15, 6.97, 46.38], [0.15, 0.03, 45.0], [3.77, 0.03, 45.28], [5.55, 0.87, 45.19], [7.67, 1.95, 45.22], [7.12, 6.95, 43.86], [0.16, 0.03, 43.1], [7.13, 6.96, 41.91], [6.61, 1.41, 41.82], [1.12, 2.23, 41.87], [4.87, 0.59, 41.87], [0.15, 0.03, 40.6], [7.13, 6.96, 39.91], [0.15, 0.02, 38.63], [3.77, 0.03, 38.63], [5.51, 0.84, 38.64], [7.71, 1.97, 38.63], [7.13, 6.96, 37.36], [0.15, 0.02, 36.66], [7.13, 6.96, 35.39], [6.61, 1.41, 35.39], [1.12, 2.23, 35.39], [4.87, 0.59, 35.39], [0.15, 0.03, 34.12], [7.13, 6.96, 33.42], [0.15, 0.03, 32.12], [3.78, 0.03, 32.14], [5.53, 0.83, 32.16], [7.7, 1.99, 32.12], [7.2, 6.96, 30.89], [0.09, -0.0, 30.14], [7.05, 6.93, 28.93], [6.57, 1.44, 28.87], [1.12, 2.25, 28.92], [4.83, 0.55, 28.94], [0.39, 0.07, 27.62], [3.01, 1.42, 46.38], [5.83, 2.8, 45.0], [2.22, 2.8, 45.28], [4.0, 3.64, 45.19], [6.12, 4.72, 45.22], [2.98, 1.41, 43.86], [5.84, 2.8, 43.1], [2.99, 1.41, 41.91], [5.06, 4.18, 41.82], [6.8, 5.0, 41.87], [3.33, 3.36, 41.87], [5.84, 2.8, 40.6], [2.99, 1.41, 39.91], [5.84, 2.8, 38.63], [2.22, 2.8, 38.63], [3.97, 3.62, 38.64], [6.16, 4.75, 38.63], [2.99, 1.41, 37.36], [5.83, 2.8, 36.66], [3.0, 1.41, 35.39], [5.06, 4.18, 35.39], [6.81, 5.0, 35.39], [3.32, 3.36, 35.39], [5.84, 2.8, 34.12], [2.99, 1.41, 33.42], [5.83, 2.8, 32.14], [2.23, 2.8, 32.16], [3.98, 3.61, 32.19], [6.16, 4.76, 32.13], [3.02, 1.46, 30.9], [5.77, 2.77, 30.18], [2.98, 1.39, 28.93], [5.04, 4.17, 28.82], [6.84, 4.95, 28.96], [3.27, 3.35, 28.82], [5.88, 2.81, 27.67]], "largest_force_eV_per_A": 0.112}, "notes_on_the_results": {"warnings": ["ZnPdF₆'s bare levels, and so the dipole, are those of its partly filled plane, and may be far from a real surface's. So may the line-up, where the crystals hardly bond.", "The slab of NiF₂ carries a field, by which its levels are put 0.22 eV higher at the interface than in its middle. The values are less sure for that."]}, "run_times": ["structure search with the learned potential PET-MAD and D3 (204 atoms): 1,241 s on 16 vCPUs (AMD EPYC).", "r²SCAN+rVV10 potentials and edges of a bulk crystal in our DFT code, 2 runs (6 to 8 atoms): 6 to 8 s each on 16 vCPUs (AMD EPYC).", "HSE06 band edges of a bulk crystal in our DFT code, 2 runs (6 to 8 atoms): 15 to 16 s each on 16 vCPUs (AMD EPYC, Intel Xeon).", "r²SCAN+rVV10 relaxation of a slab in our DFT code, 3 runs (96 to 204 atoms): 63 to 2,957 s each on 16 vCPUs (Intel Xeon).", "r²SCAN+rVV10 single point of a slab in our DFT code (204 atoms): 859 s on 60 vCPUs (Intel Xeon).", "r²SCAN+rVV10 single point of a slab in our DFT code, 2 runs (96 to 108 atoms): 100 to 282 s each on 16 vCPUs (Intel Xeon)."]}